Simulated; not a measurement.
{"material": "R-3m B₆O(01-12) on Pna2₁ MgSiN₂(010)", "family": "junctions of semiconductors and insulators", "design": {"substrate": "MgSiN2", "film": "B6O", "fit": 1}, "method": "One abrupt interface between two stoichiometric slabs in vacuum, at 0 K, with the film strained to the substrate. Indices are on the axes of each space group's standard setting. Each crystal was relaxed beforehand in r²SCAN+rVV10 in VASP. The learned potential PET-MAD ranked its faces and endings, and with D3 chose the arrangement, and but for magnetic metals and some other magnets set the film's thinning and inner displacements and each slab's far face, which DFT holds as they are. r²SCAN+rVV10 in our DFT code (PAW, 480 eV, dipole correction) relaxed up to 6 Å on each side of the interface, and the same atoms of each slab alone, for up to three pairs of endings. The values are those of the pair with the highest work of separation less the cost of its two cuts, which is the potential's less what the bare slabs gain in DFT. Band edges are those of the unstrained bulk crystals in HSE06, plus any spin–orbit shift from r²SCAN in VASP, lined up by the atoms' potentials in each slab's middle, and followed to the interface along any field there.", "check_against_measurements": {"summary": "The valence offsets were compared with published measurements on 103 pairs, whatever face was measured, and the conduction offsets on 40, many of them derived from measured gaps. They were 0.91 and 0.93 eV off (root mean square). Half of the valence offsets were within 0.38 eV, but 19 missed by over 1 eV, and the worst by 3.9 eV. Sorted afterwards, those with a face that is said to be made neutral by a partly filled plane, or with a warning of a field, did no better than predicting no change, and those with a gap of over 6 eV were about 1.2 eV off. The work and the dipole are unchecked. About a fifth of the library was added after this comparison: most of its magnets, ordered alloys and semimetals, every crystal of over 24 atoms, and those with Pr, Nd or a noble gas.", "properties": {"valence offset": {"bar": "missed, with a mean error in a change of 0.92 eV, against a bar of 0.35 and 1.76 for predicting no change", "least_change_taken_as_resolved": "0.95 eV"}, "conduction offset": {"bar": "missed, with a mean error in a change of 0.70 eV, against a bar of 0.35 and 1.42 for predicting no change", "least_change_taken_as_resolved": "0.95 eV"}}}, "warnings": ["Nothing tests how far the two crystals would react in time, or whether this interface could be grown. Other faces, endings or oxygen contents can give very different values."], "substrate": {"formula": "MgSiN2", "space_group": "Pna2_1", "lattice_lengths_A": [5.261, 6.445, 4.974], "face": "(010)", "cells_in_the_ending": 1, "outer_planes_before_relaxing": "MgSiN, N at 0.4 Å, MgSiN at 1.7 Å, N at 2.0 Å", "on_the_relaxed_bare_face": "each element's outermost atom lies at a depth of 0.0 Å for N, 0.2 Å for Mg and 0.5 Å for Si", "hse06_gap_eV": 5.59, "r2scan_rvv10_gap_without_spin_orbit_coupling_eV": 4.77, "spin_orbit_coupling_included": false, "bare_ionisation_energy_eV": 6.52, "bare_electron_affinity_eV": 0.94}, "film": {"formula": "B6O", "space_group": "R-3m", "lattice_lengths_A": [5.373, 5.373, 12.259], "face": "(01-12)", "cells_in_the_ending": 1, "outer_planes_before_relaxing": "B₃, O at 0.6 Å, B₂ at 1.0 Å, B₂ at 1.5 Å", "on_the_relaxed_bare_face": "each element's outermost atom lies at a depth of 0.0 Å for B and 0.5 Å for O", "note": "The lattice lengths are the unstrained crystal's, and the bare levels the strained film's.", "hse06_gap_eV": 2.8, "r2scan_rvv10_gap_without_spin_orbit_coupling_eV": 2.11, "spin_orbit_coupling_included": false, "bare_ionisation_energy_eV": 6.22, "bare_electron_affinity_eV": 3.42}, "fit": "1 cell of B₆O(01-12) on 1 of MgSiN₂(010), with [01-1-1] along [001], in 26.2 Å² and 118 atoms; the film is strained by −2.1% and −3.0% in the plane and +1.3% along its normal", "values": {"valence_offset_eV": 1.84, "conduction_offset_eV": -0.94, "work_of_separation_J_per_m2": 4.14, "shortest_distance_across_A": 1.53, "interface_dipole_eV": 1.54, "alignment": "straddling (type I), with the lower conduction edge in B₆O and the higher valence edge in B₆O"}, "standard_errors": {}, "definitions": {"valence_offset_eV": "The film's valence edge less the substrate's.", "conduction_offset_eV": "The film's conduction edge less the substrate's.", "work_of_separation_J_per_m2": "The energy to part the interface into two relaxed slabs, with the film still strained.", "shortest_distance_across_A": "The shortest distance between an atom of the substrate and one of the film.", "interface_dipole_eV": "How far joining raises the film's levels against the substrate's, from where a common vacuum level puts them."}, "search": ["the learned potential PET-MAD, with D3's dispersion, relaxed 32 placings of 2 pairs of endings, and has a work of separation of 4.65 J/m² for this one", "MgSiN₂ ends, before relaxing and in one cell of its face, in MgSiN, N at 0.4 Å, MgSiN at 1.7 Å, N at 2.0 Å", "B₆O ends, before relaxing and in one cell of its face, in B₃, O at 0.6 Å, B₂ at 1.0 Å, B₂ at 1.5 Å"], "other_endings": ["in the same DFT with MgSiN₂ ending in another arrangement of the same planes, which ranks 0.33 J/m² behind: valence offset +1.72 eV, conduction offset −1.06 eV, dipole +1.44 eV and work of separation 3.99 J/m², with a bare ionisation energy of 6.50 eV for MgSiN₂ and B–N nearest across (its joined cell's furthest atom, of Mg, moved 0.30 Å)"], "bonding": "shortest distance across 1.53 Å (B–N, the film's atom first); contacts within 1.17 times their covalent radii and 0.7 Å of both atoms' shortest: B–N 7.6 per nm² at 1.53–1.57 Å, B–Si 7.6 per nm² at 1.98–2.21 Å, O–Mg 3.8 per nm² at 2.00 Å, B–Mg 3.8 per nm² at 2.41 Å", "structure": {"cell_A": [[4.974, 0.0, 0.0], [0.0, 5.261, 0.0], [0.0, 0.0, 50.4]], "symbols": "N Si Mg N N Mg Si N N Si Mg N N Mg Si N N Si Mg N N Mg Si N N Si Mg N N Mg Si N N Si Mg N N Mg Si N N Si Mg N N Mg Si N B B B O B B B B B B O B B B B B B O B B B B B B O B B B B B B O B B B B B B O B B B B B B O B B B B B B O B B B B B B O B B B B B B O B B B", "substrate_atoms": 48, "positions_from_the_learned_potential_A": [[2.89, 2.1, 6.68], [2.35, 0.65, 7.17], [4.92, 2.17, 6.84], [0.72, 0.27, 7.07], [3.2, 4.99, 8.3], [2.48, 3.12, 8.41], [4.93, 4.89, 8.47], [0.38, 3.2, 8.66], [0.38, 0.57, 9.89], [4.91, 2.27, 10.07], [2.49, 0.45, 10.14], [3.18, 2.39, 10.27], [0.7, 2.89, 11.5], [4.97, 4.82, 11.68], [2.42, 3.0, 11.69], [2.87, 4.69, 11.89], [2.87, 2.06, 13.11], [2.42, 0.37, 13.3], [4.97, 2.19, 13.32], [0.69, 0.26, 13.49], [3.18, 5.0, 14.73], [2.48, 3.07, 14.9], [4.91, 4.89, 14.92], [0.38, 3.2, 15.11], [0.38, 0.57, 16.33], [4.91, 2.26, 16.52], [2.48, 0.44, 16.54], [3.18, 2.37, 16.72], [0.69, 2.89, 17.95], [4.97, 4.82, 18.12], [2.42, 3.0, 18.14], [2.87, 4.69, 18.33], [2.87, 2.06, 19.55], [2.43, 0.37, 19.74], [4.97, 2.2, 19.76], [0.7, 0.26, 19.94], [3.18, 5.0, 21.17], [2.46, 3.07, 21.29], [4.91, 4.91, 21.36], [0.38, 3.23, 21.58], [0.4, 0.62, 22.76], [4.85, 2.28, 22.94], [2.51, 0.36, 23.02], [3.12, 2.31, 23.05], [0.61, 2.93, 24.44], [0.09, 5.03, 24.57], [2.4, 2.91, 24.48], [2.88, 4.57, 24.75], [2.42, 3.11, 43.72], [3.79, 3.92, 43.45], [3.79, 2.3, 43.45], [1.62, 0.48, 43.15], [2.28, 4.57, 42.79], [2.28, 1.64, 42.79], [4.8, 3.11, 42.33], [1.43, 3.11, 42.3], [3.85, 1.69, 41.84], [3.84, 4.52, 41.84], [4.48, 0.48, 41.35], [2.34, 2.23, 41.07], [2.34, 3.98, 41.07], [3.82, 3.11, 40.83], [0.17, 0.48, 40.05], [1.66, 1.37, 39.82], [1.66, 4.85, 39.82], [4.47, 3.11, 39.49], [0.14, 1.87, 39.02], [0.14, 4.35, 39.03], [2.55, 0.48, 38.58], [4.18, 0.47, 38.55], [1.62, 4.34, 38.11], [1.62, 1.87, 38.11], [2.25, 3.11, 37.64], [0.1, 4.85, 37.32], [0.1, 1.36, 37.32], [1.58, 0.48, 37.08], [2.9, 3.11, 36.31], [4.38, 3.99, 36.06], [4.38, 2.22, 36.06], [2.23, 0.48, 35.75], [2.87, 4.5, 35.27], [2.87, 1.72, 35.27], [0.3, 3.11, 34.83], [1.94, 3.11, 34.8], [4.35, 1.71, 34.36], [4.34, 4.5, 34.36], [0.01, 0.48, 33.88], [2.83, 2.22, 33.57], [2.83, 3.99, 33.56], [4.31, 3.11, 33.32], [0.66, 0.48, 32.55], [2.14, 1.36, 32.31], [2.13, 4.85, 32.3], [4.96, 3.11, 31.99], [0.62, 1.87, 31.51], [0.62, 4.35, 31.52], [3.03, 0.48, 31.07], [4.66, 0.47, 31.04], [2.1, 4.34, 30.6], [2.1, 1.87, 30.6], [2.74, 3.11, 30.14], [0.59, 4.85, 29.82], [0.58, 1.36, 29.81], [2.06, 0.48, 29.57], [3.39, 3.11, 28.81], [4.87, 3.97, 28.57], [4.86, 2.21, 28.56], [2.72, 0.48, 28.25], [3.37, 4.52, 27.79], [3.34, 1.72, 27.76], [0.8, 3.08, 27.34], [2.43, 3.13, 27.33], [4.85, 1.66, 26.86], [4.89, 4.51, 26.9], [0.51, 0.46, 26.4], [3.31, 2.27, 26.1], [3.37, 4.05, 26.09], [4.9, 3.01, 25.82]], "relaxed_positions_A": [[2.89, 2.1, 6.68], [2.35, 0.65, 7.17], [4.92, 2.17, 6.84], [0.72, 0.27, 7.07], [3.2, 4.99, 8.3], [2.48, 3.12, 8.41], [4.93, 4.89, 8.47], [0.38, 3.2, 8.66], [0.38, 0.57, 9.89], [4.91, 2.27, 10.07], [2.49, 0.45, 10.14], [3.18, 2.39, 10.27], [0.7, 2.89, 11.5], [4.97, 4.82, 11.68], [2.42, 3.0, 11.69], [2.87, 4.69, 11.89], [2.87, 2.06, 13.11], [2.42, 0.37, 13.3], [4.97, 2.19, 13.32], [0.69, 0.26, 13.49], [3.18, 5.0, 14.73], [2.48, 3.07, 14.9], [4.91, 4.89, 14.92], [0.38, 3.2, 15.11], [0.38, 0.57, 16.33], [4.91, 2.26, 16.52], [2.48, 0.44, 16.54], [3.18, 2.37, 16.72], [0.69, 2.89, 17.95], [4.97, 4.82, 18.12], [2.42, 3.0, 18.14], [2.87, 4.69, 18.33], [2.87, 2.06, 19.55], [2.42, 0.37, 19.75], [4.97, 2.2, 19.77], [0.69, 0.26, 19.94], [3.18, 4.99, 21.17], [2.46, 3.07, 21.31], [4.91, 4.91, 21.37], [0.38, 3.23, 21.59], [0.4, 0.62, 22.77], [4.85, 2.28, 22.96], [2.51, 0.36, 23.04], [3.12, 2.3, 23.05], [0.61, 2.93, 24.45], [0.09, 5.03, 24.58], [2.41, 2.89, 24.5], [2.9, 4.55, 24.76], [2.43, 3.1, 43.78], [3.8, 3.91, 43.5], [3.8, 2.29, 43.51], [1.63, 0.47, 43.21], [2.29, 4.56, 42.84], [2.29, 1.64, 42.84], [4.81, 3.1, 42.39], [1.44, 3.1, 42.36], [3.86, 1.68, 41.9], [3.85, 4.52, 41.9], [4.49, 0.47, 41.41], [2.35, 2.23, 41.13], [2.35, 3.97, 41.13], [3.83, 3.1, 40.89], [0.18, 0.47, 40.1], [1.67, 1.36, 39.88], [1.67, 4.84, 39.87], [4.48, 3.1, 39.55], [0.15, 1.86, 39.08], [0.15, 4.34, 39.09], [2.56, 0.47, 38.64], [4.19, 0.47, 38.61], [1.63, 4.34, 38.17], [1.63, 1.86, 38.17], [2.26, 3.1, 37.69], [0.11, 4.84, 37.38], [0.11, 1.35, 37.38], [1.6, 0.47, 37.13], [2.91, 3.1, 36.36], [4.39, 3.98, 36.12], [4.39, 2.21, 36.12], [2.24, 0.47, 35.8], [2.88, 4.49, 35.33], [2.88, 1.71, 35.33], [0.31, 3.1, 34.89], [1.95, 3.1, 34.85], [4.36, 1.71, 34.41], [4.35, 4.49, 34.41], [0.02, 0.47, 33.94], [2.84, 2.21, 33.62], [2.84, 3.98, 33.62], [4.32, 3.1, 33.38], [0.67, 0.47, 32.61], [2.15, 1.35, 32.36], [2.14, 4.84, 32.36], [4.97, 3.1, 32.05], [0.63, 1.86, 31.57], [0.63, 4.34, 31.57], [3.04, 0.47, 31.13], [4.67, 0.47, 31.1], [2.11, 4.34, 30.66], [2.11, 1.86, 30.66], [2.75, 3.1, 30.18], [0.6, 4.84, 29.87], [0.59, 1.35, 29.87], [2.08, 0.47, 29.63], [3.4, 3.1, 28.85], [4.89, 3.98, 28.6], [4.88, 2.2, 28.6], [2.73, 0.48, 28.3], [3.38, 4.52, 27.83], [3.35, 1.71, 27.8], [0.82, 3.08, 27.38], [2.45, 3.13, 27.36], [4.86, 1.65, 26.9], [4.9, 4.51, 26.93], [0.52, 0.46, 26.41], [3.33, 2.26, 26.13], [3.39, 4.04, 26.12], [4.9, 3.02, 25.86]], "largest_force_eV_per_A": 0.069}, "run_times": ["structure search with the learned potential PET-MAD and D3 (118 atoms): 437 s on 16 vCPUs (AMD EPYC).", "r²SCAN+rVV10 potentials and edges of a bulk crystal in our DFT code, 2 runs (14 to 16 atoms): 4 to 6 s each on 16 vCPUs (AMD EPYC).", "HSE06 band edges of a bulk crystal in our DFT code, 2 runs (14 to 16 atoms): 8 to 16 s each on 16 vCPUs (AMD EPYC, Intel Xeon).", "r²SCAN+rVV10 relaxation of a slab in our DFT code, 5 runs (48 to 118 atoms): 35 to 210 s each on 16 vCPUs (AMD EPYC, Intel Xeon).", "r²SCAN+rVV10 single point of a slab in our DFT code, 5 runs (48 to 118 atoms): 19 to 154 s each on 16 vCPUs (Intel Xeon)."]}